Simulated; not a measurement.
{"material": "Pm-3m Ni₃Si(111) on R-3 CaSnO₃(0001)", "family": "metals on semiconductors and insulators", "design": {"substrate": "CaSnO3 R-3", "film": "Ni3Si", "fit": 1}, "method": "One abrupt interface between two stoichiometric slabs in vacuum, at 0 K, with the film strained to the substrate. Indices are on the axes of each space group's standard setting. Each crystal was relaxed beforehand in r²SCAN+rVV10 in VASP. The learned potential PET-MAD ranked its faces and endings, and with D3 chose the arrangement, and but for magnetic metals and some other magnets set the film's thinning and inner displacements and each slab's far face, which DFT holds as they are. r²SCAN+rVV10 in our DFT code (PAW, 480 eV, dipole correction) relaxed up to 6 Å on each side of the interface, and the same atoms of each slab alone, for up to three pairs of endings. The values are those of the pair with the highest work of separation less the cost of its two cuts, which is the potential's less what the bare slabs gain in DFT. Band edges are those of the unstrained bulk crystals in HSE06, plus any spin–orbit shift from r²SCAN in VASP, lined up by the atoms' potentials in each slab's middle, and followed to the interface along any field there.", "check_against_measurements": {"summary": "The barriers were compared with published measurements on 249 pairs, whatever face was measured and with a pair's two barriers related by its measured gap, and were 0.45 eV off for electrons and 0.53 for holes (root mean square), with the largest misses on wide gaps. Their differences between two substrates under one metal beat predicting none, though for electrons only narrowly without the gaps of over 5 eV, but those between two metals on one substrate didn't: they were 0.44 eV off against 0.38, though 70% of those measured at 0.2 eV or more had the right sign. The works were compared with those of 62 pairs, mostly from liquid drops on ceramics or glass and then raised by 28% (the median by which the solid metals' calculated surface energies exceed their liquids' measured surface tensions), and were 0.76 J/m² too high on average, most of all on nitrides, SiC and diamond, and their differences were worse than predicting none (1.04 against 0.54 J/m²). The dipole is unchecked. Where two metals' barriers were calculated to differ by 0.65 eV or more, the measured difference was typically a third of that, so a ranking of metals is the calculation's, and may not hold in real contacts. The 25 electron barriers that were calculated at 0.6 eV or less, with 1.5 eV or more for holes, were 0.5 eV too low on average. About a fifth of the library was added after this comparison: most of its magnets, ordered alloys and semimetals, every crystal of over 24 atoms, and those with Pr, Nd or a noble gas. Eleven electron barriers with those metals, seven of them Cr's, were then 0.77 eV off, or 0.43 without Cr on BN, which was 2.2 eV too low. Three more were stopped unfinished.", "properties": {"electron barrier": {"bar": "missed, with an error in a change of substrate of 0.63 eV, against a bar of 0.40 and 1.31 for predicting no change", "least_change_taken_as_resolved": "0.65 eV"}, "hole barrier": {"bar": "missed, with an error in a change of substrate of 0.80 eV, against a bar of 0.40 and 1.71 for predicting no change", "least_change_taken_as_resolved": "0.8 eV"}}, "failed": {"a barrier's change between two metals on one substrate": "an error of 0.44 eV, against a bar of 0.40 and 0.38 for predicting no change", "work of separation": "an error in a change of 1.04 J/m², against a bar of 0.45 and 0.54 for predicting no change"}}, "known_limit": "Against measurements of liquid metals on crystals with a gap, this method's works of separation did worse than predicting no change. They are those of ideal, clean faces, and can be many times the measured ones, above all on diamond, SiC and nitrides. Our DFT code often warns that a k-mesh, which is shifted off Γ, lacks the crystal's symmetry. For 107 bulk crystals with that warning, the HSE06 gaps were within 0.1 eV of VASP's. Its effect on the slabs is untested.", "warnings": ["Nothing tests how far the two crystals would react in time, or whether this interface could be grown. Other faces, endings or oxygen contents can give very different values."], "substrate": {"formula": "CaSnO3", "space_group": "R-3", "lattice_lengths_A": [5.504, 5.504, 15.254], "face": "(0001)", "cells_in_the_ending": 1, "outer_planes_before_relaxing": "Ca, O₃ at 0.9 Å, Sn at 1.9 Å, Sn at 2.3 Å", "on_the_relaxed_bare_face": "each element's outermost atom lies at a depth of 0.0 Å for Ca, 0.6 Å for O and 1.6 Å for Sn", "hse06_gap_eV": 4.8, "r2scan_rvv10_gap_without_spin_orbit_coupling_eV": 3.74, "spin_orbit_coupling_included": true, "bare_ionisation_energy_eV": 5.34, "bare_electron_affinity_eV": 0.54}, "film": {"formula": "Ni3Si", "space_group": "Pm-3m", "lattice_lengths_A": [3.458, 3.458, 3.458], "face": "(111)", "cells_in_the_ending": 1, "outer_planes_before_relaxing": "Ni₃Si, Ni₃Si at 2.0 Å", "on_the_relaxed_bare_face": "each element's outermost atom lies at a depth of 0.0 Å for Si and 0.0 Å for Ni", "note": "The lattice lengths are the unstrained crystal's, and the bare levels the strained film's.", "bare_work_function_eV": 5.26}, "fit": "4 cells of Ni₃Si(111) on 3 of CaSnO₃(0001), with [01-1] along [10-10], in 78.7 Å² and 216 atoms; the film is strained by −2.5% and −2.5% in the plane and +1.7% along its normal", "values": {"electron_barrier_eV": 2.96, "hole_barrier_eV": 1.84, "work_of_separation_J_per_m2": 0.56, "shortest_distance_across_A": 2.8, "interface_dipole_eV": 1.76}, "standard_errors": {}, "definitions": {"electron_barrier_eV": "The substrate's conduction edge less the Fermi level.", "hole_barrier_eV": "The Fermi level less the substrate's valence edge.", "work_of_separation_J_per_m2": "The energy to part the interface into two relaxed slabs, with the film still strained.", "shortest_distance_across_A": "The shortest distance between an atom of the substrate and one of the film.", "interface_dipole_eV": "How far joining raises the film's levels against the substrate's, from where a common vacuum level puts them."}, "search": ["the learned potential PET-MAD, with D3's dispersion, relaxed 32 placings, and has a work of separation of 0.68 J/m² for this one", "CaSnO₃ ends, before relaxing and in one cell of its face, in Ca, O₃ at 0.9 Å, Sn at 1.9 Å, Sn at 2.3 Å", "Ni₃Si ends, before relaxing and in one cell of its face, in Ni₃Si, Ni₃Si at 2.0 Å"], "other_endings": [], "bonding": "shortest distance across 2.80 Å (Ni–Ca, the film's atom first); contacts within 1.17 times their covalent radii and 0.7 Å of both atoms' shortest: Ni–Ca 6.4 per nm² at 2.80–3.12 Å, Si–Ca 2.5 per nm² at 3.12–3.18 Å", "structure": {"cell_A": [[0.0, 9.532, 0.0], [-8.255, -4.766, 0.0], [0.0, 0.0, 44.8]], "symbols": "Ca O O O Sn Sn O O O Ca Ca O O O Sn Sn O O O Ca Ca O O O Sn Sn O O O Ca Ca O O O Sn Sn O O O Ca Ca O O O Sn Sn O O O Ca Ca O O O Sn Sn O O O Ca Ca O O O Sn Sn O O O Ca Ca O O O Sn Sn O O O Ca Ca O O O Sn Sn O O O Ca Ca O O O Sn Sn O O O Ca Ca O O O Sn Sn O O O Ca Ca O O O Sn Sn O O O Ca Ni Ni Ni Si Ni Ni Ni Si Ni Ni Ni Si Ni Ni Ni Si Ni Ni Ni Si Ni Ni Ni Si Ni Ni Ni Si Ni Ni Ni Si Ni Ni Ni Si Ni Ni Ni Si Ni Ni Ni Si Ni Ni Ni Si Ni Ni Ni Si Ni Ni Ni Si Ni Ni Ni Si Ni Ni Ni Si Ni Ni Ni Si Ni Ni Ni Si Ni Ni Ni Si Ni Ni Ni Si Ni Ni Ni Si Ni Ni Ni Si Ni Ni Ni Si Ni Ni Ni Si", "substrate_atoms": 120, "positions_from_the_learned_potential_A": [[-5.5, -0.0, 6.55], [-4.43, 1.77, 7.22], [-2.07, 0.04, 7.21], [-1.75, 2.96, 7.22], [-5.5, 3.18, 8.24], [-2.75, 1.59, 8.45], [-3.85, 3.0, 9.52], [-6.18, 4.7, 9.53], [-6.48, 1.83, 9.52], [-5.5, -0.0, 10.47], [-5.5, 3.18, 11.35], [-1.63, 0.17, 12.29], [-2.09, 3.27, 12.29], [-4.54, 1.32, 12.29], [-2.75, 1.59, 13.26], [-5.5, 0.0, 13.64], [-1.12, 1.42, 14.62], [-3.42, 3.08, 14.62], [-3.71, 0.26, 14.62], [-5.5, 3.18, 15.55], [-2.75, 1.59, 16.44], [-7.13, 3.35, 17.37], [-4.84, 1.68, 17.37], [-4.54, 4.5, 17.37], [-2.75, 4.77, 18.35], [-5.5, 3.18, 18.73], [-6.63, 4.6, 19.7], [-6.17, 1.5, 19.7], [-3.71, 3.44, 19.7], [-2.75, 1.59, 20.66], [-5.5, -0.0, 21.54], [-4.4, 1.77, 22.44], [-2.07, 0.07, 22.46], [-1.78, 2.94, 22.46], [-5.51, 3.17, 23.55], [-2.76, 1.59, 23.75], [-3.84, 2.97, 24.77], [-6.18, 4.72, 24.78], [-6.5, 1.82, 24.77], [-2.73, 4.74, 25.41], [-8.25, 4.77, 6.55], [-7.18, -3.0, 7.22], [-4.82, 4.81, 7.21], [-4.5, -1.81, 7.22], [-8.25, -1.59, 8.24], [-5.5, 6.35, 8.45], [-6.6, -1.76, 9.52], [-0.67, 4.7, 9.53], [-0.98, 1.83, 9.52], [-8.25, 4.76, 10.47], [-0.0, 3.18, 11.35], [-4.38, 4.94, 12.29], [-4.84, -1.5, 12.29], [-7.29, -3.44, 12.29], [-5.5, -3.18, 13.26], [-8.26, -4.77, 13.64], [-3.88, 6.18, 14.62], [-6.17, -1.68, 14.62], [-6.47, 5.03, 14.62], [-0.0, 3.18, 15.55], [-5.5, -3.18, 16.44], [-1.63, 3.35, 17.37], [-7.59, -3.08, 17.37], [-7.29, -0.26, 17.37], [-5.5, -0.0, 18.35], [-8.26, -1.59, 18.73], [-1.12, 4.6, 19.7], [-0.67, 1.5, 19.7], [-6.47, -1.32, 19.7], [-5.51, -3.18, 20.67], [-0.0, 9.53, 21.53], [-7.16, -3.01, 22.46], [-4.83, 4.83, 22.46], [-4.52, -1.84, 22.45], [-8.25, -1.58, 23.54], [-5.5, 6.35, 23.77], [-6.58, -1.79, 24.77], [-0.65, 4.72, 24.77], [-1.03, 1.86, 24.78], [-5.5, -0.01, 25.48], [-2.75, 4.77, 6.55], [-1.68, 6.53, 7.22], [-7.57, 0.04, 7.21], [-7.26, 2.96, 7.22], [-2.75, 7.94, 8.24], [-8.25, 1.59, 8.45], [-1.1, 7.77, 9.52], [-3.42, -0.07, 9.53], [-3.73, 6.6, 9.52], [-2.75, 4.76, 10.47], [-2.75, -1.59, 11.35], [-7.13, 0.17, 12.29], [-7.59, 3.27, 12.29], [-1.79, 6.09, 12.29], [-0.0, 6.36, 13.26], [-2.75, 4.77, 13.64], [-6.63, 1.42, 14.62], [-0.67, 7.85, 14.62], [-0.96, 5.03, 14.62], [-2.75, -1.59, 15.55], [-0.0, 6.36, 16.44], [-4.38, -1.42, 17.37], [-2.09, 6.45, 17.37], [-1.79, -0.26, 17.37], [-0.0, -0.0, 18.35], [-2.75, -1.59, 18.73], [-3.88, -0.17, 19.7], [-3.42, 6.26, 19.7], [-0.96, 8.21, 19.7], [-8.26, 1.59, 20.66], [-2.76, 4.77, 21.53], [-1.65, 6.53, 22.46], [-7.58, 0.07, 22.45], [-7.28, 2.93, 22.46], [-2.75, 7.94, 23.55], [-8.25, 1.59, 23.76], [-1.08, 7.76, 24.78], [-3.43, -0.05, 24.77], [-3.75, 6.58, 24.77], [-0.02, 0.04, 25.44], [-6.15, 3.5, 38.25], [-4.1, 2.32, 38.25], [-4.09, 4.68, 38.25], [-2.03, 3.5, 38.25], [-0.65, 3.49, 36.23], [-2.71, 4.69, 36.23], [-2.72, 2.3, 36.23], [-4.78, 3.5, 36.27], [-3.4, 3.5, 34.23], [-1.34, 2.3, 34.23], [-5.46, 2.3, 34.23], [-3.4, 1.11, 34.22], [-6.15, 3.49, 32.21], [-4.08, 2.32, 32.21], [-4.09, 4.69, 32.21], [-2.02, 3.49, 32.21], [-0.64, 3.48, 30.17], [-2.7, 4.67, 30.22], [-2.7, 2.29, 30.17], [-4.78, 3.5, 30.15], [-3.42, 3.51, 28.19], [-1.34, 2.31, 28.11], [-5.46, 2.31, 28.17], [-3.41, 1.11, 28.15], [-2.02, 1.12, 38.25], [-8.22, 4.7, 38.25], [-8.22, -2.47, 38.25], [-6.16, 5.88, 38.25], [-4.78, 5.88, 36.23], [-6.84, -2.46, 36.23], [-6.85, 4.69, 36.23], [-0.65, 1.11, 36.27], [-7.53, -3.65, 34.23], [-5.47, 4.68, 34.23], [-1.34, -0.08, 34.23], [-7.53, 3.5, 34.22], [-2.03, 1.11, 32.2], [-8.22, 4.68, 32.21], [-8.22, -2.47, 32.2], [-6.15, 5.88, 32.22], [-4.77, 5.87, 30.18], [-6.82, -2.44, 30.21], [-6.84, 4.7, 30.21], [-0.65, 1.12, 30.17], [-7.54, -3.63, 28.23], [-5.48, 4.68, 28.15], [-1.34, -0.06, 28.23], [-7.53, 3.5, 28.22], [-6.15, -1.27, 38.25], [-4.1, 7.08, 38.25], [-4.09, -0.08, 38.25], [-2.03, 8.27, 38.25], [-0.65, 8.26, 36.23], [-2.71, -0.08, 36.23], [-2.72, 7.07, 36.23], [-4.78, -1.27, 36.27], [-3.4, -1.27, 34.23], [-1.34, 7.07, 34.23], [-5.46, -2.46, 34.23], [-3.4, 5.88, 34.22], [-6.16, -1.27, 32.22], [-4.09, 7.08, 32.2], [-4.1, -0.07, 32.22], [-2.03, 8.26, 32.22], [-0.66, 8.26, 30.21], [-2.73, -0.09, 30.21], [-2.71, 7.06, 30.18], [-4.77, -1.28, 30.18], [-3.41, -1.26, 28.16], [-1.33, 7.08, 28.15], [-5.46, -2.45, 28.16], [-3.41, 5.89, 28.22], [-2.02, 5.88, 38.25], [-8.22, -0.07, 38.25], [-8.22, 2.3, 38.25], [-6.16, 1.12, 38.25], [-4.78, 1.11, 36.23], [-6.84, 2.3, 36.23], [-6.85, -0.08, 36.23], [-0.65, 5.88, 36.27], [-7.53, 1.11, 34.23], [-5.47, -0.08, 34.23], [-1.34, 4.69, 34.23], [-7.53, -1.27, 34.22], [-2.03, 5.88, 32.21], [-8.24, -0.08, 32.21], [-8.22, 2.3, 32.21], [-6.15, 1.12, 32.22], [-4.78, 1.14, 30.23], [-6.84, 2.32, 30.19], [-6.86, -0.06, 30.23], [-0.65, 5.89, 30.15], [-7.54, 1.11, 28.18], [-5.46, -0.09, 28.29], [-1.34, 4.71, 28.18], [-7.52, -1.26, 28.14]], "relaxed_positions_A": [[-5.5, -0.0, 6.55], [-4.43, 1.77, 7.22], [-2.07, 0.04, 7.21], [-1.75, 2.96, 7.22], [-5.5, 3.18, 8.24], [-2.75, 1.59, 8.45], [-3.85, 3.0, 9.52], [-6.18, 4.7, 9.53], [-6.48, 1.83, 9.52], [-5.5, -0.0, 10.47], [-5.5, 3.18, 11.35], [-1.63, 0.17, 12.29], [-2.09, 3.27, 12.29], [-4.54, 1.32, 12.29], [-2.75, 1.59, 13.26], [-5.5, 0.0, 13.64], [-1.12, 1.42, 14.62], [-3.42, 3.08, 14.62], [-3.71, 0.26, 14.62], [-5.5, 3.18, 15.55], [-2.75, 1.59, 16.44], [-7.13, 3.35, 17.37], [-4.84, 1.68, 17.37], [-4.54, 4.5, 17.37], [-2.75, 4.77, 18.35], [-5.5, 3.18, 18.73], [-6.63, 4.6, 19.7], [-6.17, 1.5, 19.7], [-3.71, 3.44, 19.7], [-2.75, 1.59, 20.65], [-5.5, 0.0, 21.51], [-4.41, 1.76, 22.48], [-2.05, 0.07, 22.5], [-1.78, 2.96, 22.49], [-5.51, 3.17, 23.57], [-2.76, 1.59, 23.77], [-3.86, 2.95, 24.81], [-6.15, 4.72, 24.82], [-6.5, 1.83, 24.8], [-2.72, 4.73, 25.31], [-8.25, 4.77, 6.55], [-7.18, -3.0, 7.22], [-4.82, 4.81, 7.21], [-4.5, -1.81, 7.22], [-8.25, -1.59, 8.24], [-5.5, 6.35, 8.45], [-6.6, -1.76, 9.52], [-0.67, 4.7, 9.53], [-0.98, 1.83, 9.52], [-8.25, 4.76, 10.47], [0.0, 3.18, 11.35], [-4.38, 4.94, 12.29], [-4.84, -1.5, 12.29], [-7.29, -3.44, 12.29], [-5.5, -3.18, 13.26], [-8.26, -4.77, 13.64], [-3.88, 6.18, 14.62], [-6.17, -1.68, 14.62], [-6.47, 5.03, 14.62], [0.0, 3.18, 15.55], [-5.5, -3.18, 16.44], [-1.63, 3.35, 17.37], [-7.59, -3.08, 17.37], [-7.29, -0.26, 17.37], [-5.5, 0.0, 18.35], [-8.26, -1.59, 18.73], [-1.12, 4.6, 19.7], [-0.67, 1.5, 19.7], [-6.47, -1.32, 19.7], [-5.51, -3.18, 20.65], [0.0, 9.53, 21.5], [-7.17, -3.03, 22.5], [-4.81, 4.83, 22.5], [-4.53, -1.82, 22.49], [-8.25, -1.58, 23.55], [-5.5, 6.35, 23.78], [-6.6, -1.81, 24.8], [-0.6, 4.73, 24.81], [-1.05, 1.91, 24.82], [-5.5, -0.02, 25.4], [-2.75, 4.77, 6.55], [-1.68, 6.53, 7.22], [-7.57, 0.04, 7.21], [-7.26, 2.96, 7.22], [-2.75, 7.94, 8.24], [-8.25, 1.59, 8.45], [-1.1, 7.77, 9.52], [-3.42, -0.07, 9.53], [-3.73, 6.6, 9.52], [-2.75, 4.76, 10.47], [-2.75, -1.59, 11.35], [-7.13, 0.17, 12.29], [-7.59, 3.27, 12.29], [-1.79, 6.09, 12.29], [0.0, 6.36, 13.26], [-2.75, 4.77, 13.64], [-6.63, 1.42, 14.62], [-0.67, 7.85, 14.62], [-0.96, 5.03, 14.62], [-2.75, -1.59, 15.55], [0.0, 6.36, 16.44], [-4.38, -1.42, 17.37], [-2.09, 6.45, 17.37], [-1.79, -0.26, 17.37], [0.0, 0.0, 18.35], [-2.75, -1.59, 18.73], [-3.88, -0.17, 19.7], [-3.42, 6.26, 19.7], [-0.96, 8.21, 19.7], [-8.25, 1.58, 20.65], [-2.76, 4.77, 21.51], [-1.66, 6.51, 22.5], [-7.57, 0.07, 22.47], [-7.28, 2.95, 22.49], [-2.75, 7.94, 23.57], [-8.24, 1.6, 23.78], [-1.08, 7.73, 24.82], [-3.39, -0.04, 24.8], [-3.76, 6.59, 24.79], [-0.03, 0.05, 25.34], [-6.15, 3.49, 38.18], [-4.1, 2.31, 38.18], [-4.1, 4.67, 38.19], [-2.03, 3.49, 38.19], [-0.66, 3.48, 36.17], [-2.72, 4.68, 36.17], [-2.72, 2.29, 36.17], [-4.78, 3.49, 36.21], [-3.41, 3.49, 34.16], [-1.34, 2.29, 34.16], [-5.47, 2.29, 34.16], [-3.41, 1.1, 34.16], [-6.15, 3.48, 32.13], [-4.07, 2.32, 32.12], [-4.1, 4.7, 32.13], [-2.03, 3.49, 32.14], [-0.64, 3.46, 30.07], [-2.7, 4.65, 30.14], [-2.7, 2.27, 30.06], [-4.78, 3.49, 30.08], [-3.43, 3.52, 28.09], [-1.35, 2.34, 27.97], [-5.46, 2.31, 28.08], [-3.41, 1.11, 28.05], [-2.02, 1.11, 38.18], [-8.23, 4.69, 38.18], [-8.23, -2.48, 38.19], [-6.16, 5.87, 38.19], [-4.79, 5.87, 36.17], [-6.85, -2.47, 36.17], [-6.85, 4.68, 36.17], [-0.66, 1.1, 36.21], [-7.54, -3.66, 34.16], [-5.47, 4.67, 34.16], [-1.34, -0.09, 34.16], [-7.53, 3.49, 34.16], [-2.02, 1.11, 32.12], [-8.22, 4.68, 32.13], [-8.22, -2.47, 32.12], [-6.16, 5.88, 32.15], [-4.78, 5.85, 30.08], [-6.82, -2.46, 30.13], [-6.83, 4.68, 30.12], [-0.65, 1.11, 30.1], [-7.56, -3.62, 28.14], [-5.5, 4.7, 28.02], [-1.34, -0.03, 28.15], [-7.54, 3.51, 28.15], [-6.15, -1.28, 38.18], [-4.1, 7.07, 38.18], [-4.1, -0.09, 38.19], [-2.03, 8.26, 38.19], [-0.66, 8.25, 36.17], [-2.72, -0.09, 36.17], [-2.72, 7.06, 36.17], [-4.78, -1.28, 36.21], [-3.41, -1.28, 34.16], [-1.34, 7.06, 34.16], [-5.47, -2.47, 34.16], [-3.41, 5.87, 34.16], [-6.16, -1.27, 32.14], [-4.1, 7.08, 32.1], [-4.1, -0.07, 32.14], [-2.03, 8.26, 32.15], [-0.67, 8.25, 30.12], [-2.74, -0.11, 30.12], [-2.7, 7.05, 30.06], [-4.77, -1.29, 30.09], [-3.41, -1.26, 28.05], [-1.32, 7.11, 28.02], [-5.46, -2.44, 28.06], [-3.42, 5.9, 28.12], [-2.02, 5.87, 38.18], [-8.23, -0.08, 38.18], [-8.23, 2.29, 38.19], [-6.16, 1.11, 38.19], [-4.79, 1.1, 36.17], [-6.85, 2.29, 36.17], [-6.85, -0.09, 36.17], [-0.66, 5.87, 36.21], [-7.54, 1.1, 34.16], [-5.47, -0.09, 34.16], [-1.34, 4.68, 34.16], [-7.53, -1.28, 34.16], [-2.03, 5.89, 32.13], [-8.25, -0.09, 32.12], [-8.22, 2.29, 32.13], [-6.16, 1.11, 32.15], [-4.79, 1.13, 30.14], [-6.85, 2.3, 30.1], [-6.86, -0.07, 30.14], [-0.65, 5.87, 30.08], [-7.53, 1.11, 28.08], [-5.46, -0.08, 28.19], [-1.34, 4.73, 28.11], [-7.52, -1.26, 28.04]], "largest_force_eV_per_A": 0.044}, "run_times": ["structure search with the learned potential PET-MAD and D3 (216 atoms): 461 s on 16 vCPUs (AMD EPYC).", "r²SCAN+rVV10 potentials and edges of a bulk crystal in our DFT code (10 atoms): 6 s on 16 vCPUs (AMD EPYC).", "HSE06 band edges of a bulk crystal in our DFT code (10 atoms): 25 s on 16 vCPUs (Intel Xeon).", "r²SCAN+rVV10 relaxation of a slab in our DFT code, 3 runs (96 to 216 atoms): 172 to 1,269 s each on 16 vCPUs (Intel Xeon).", "r²SCAN+rVV10 single point of a slab in our DFT code (216 atoms): 434 s on 60 vCPUs (Intel Xeon).", "r²SCAN+rVV10 single point of a slab in our DFT code, 2 runs (96 to 120 atoms): 74 to 167 s each on 16 vCPUs (AMD EPYC, Intel Xeon)."]}